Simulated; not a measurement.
{"formula": "Pt2P", "space_group": "Cmc2_1", "property": "orbital make-up of the electronic states", "method": {"name": "r²SCAN, with Löwdin's projections of the states", "program": "our DFT code", "known_error": "In our tests on 61 crystals, our DFT code and VASP agreed within 0.05 eV on a centre and 1 point on a share nine times in ten, but another choice of orbitals often changes a share by 10 to 60% of itself, and typically moves a centre by 0.1 eV, or by 0.3 for an early metal's d and 0.7 for a metal's p."}, "notes": ["Our DFT code projects the states on free atoms' orbitals, made orthogonal by Löwdin's method, and our own script averages over energy, so counts and shares are approximate.", "A shell's centre is the mean energy of the middle 80% of its filled states, over all its element's atoms, and its marks are the means around their 10% and 90% points. Its count includes its share of the bonds, so a formally empty shell has one too.", "Energies are from the Fermi level, and states are counted down to −12 eV, or −17 for P 3p. A shell may have gaps between its marks, so its centre is a mean and needn't be a level. Weight in a distant band can pull a mark far out, and the centre too.", "Densities of states are of both spins, and are converged to about 5%, except beside narrow peaks and in dips. Those at the Fermi level are averaged over about 0.1 eV, so beside a steep edge they take in its tail.", "The rest of the states lies in shells that aren't named, such as most elements' outer s, or in no orbital, as between the atoms. Most metals' empty p shells aren't projected on, so their neighbours' counts and shares take in part of that weight.", "These states are calculated without spin–orbit coupling, which would split Pt 5d."], "caution": "The crystal's structure or ground state is in some doubt; see the notes after the results.", "structure": {"cell": {"a": 3.523, "b": 17.95, "c": 5.838}, "sites": [["Pt", "4a", 0, 0.0382, 0], ["Pt", "4a", 0, 0.1889, 0.4973], ["Pt", "4a", 0, 0.3392, 0.5772], ["Pt", "4a", 0, 0.4172, 0.1413], ["P", "4a", 0, 0.228, 0.8734], ["P", "4a", 0, 0.455, 0.7721]], "relaxed_in": "r²SCAN", "starting_structure": "a guess, made by putting other elements into a known structure and scaling its cell"}, "values": {"filled_shells": {"Pt 5d": {"electrons_per_atom": 8.8, "centre_eV": -4.08, "lower_mark_eV": -6.9, "upper_mark_eV": -1.7}, "P 3p": {"electrons_per_atom": 3.4, "centre_eV": -5.95, "lower_mark_eV": -8.5, "upper_mark_eV": -1.4}}, "states_at_the_fermi_level_per_eV_per_atom": 0.25, "mean_states_per_eV_per_atom_in_ranges_from_the_fermi_level": {"−1.5 to 0 eV": 0.42, "−0.3 to 0 eV": 0.21, "0 to 0.3 eV": 0.25, "0 to 1.5 eV": 0.41}, "shares_at_the_fermi_level_percent": {"Pt 5d": 48, "P 3p": 34, "the rest": 18}, "states_at_the_fermi_level_per_eV_per_atom_of_its_element": {"Pt 5d": 0.18, "P 3p": 0.25}}, "ground_state": {"method": "r²SCAN", "program": "our DFT code", "energy_above_hull_meV_per_atom": 131, "magnetic_order": "none"}, "notes_on_the_results": {"notes": ["Within 1.5 eV of the Fermi level the density of states, per eV and atom and averaged over about 0.1 eV, is highest (0.69) at −1.25 eV. Within 1.5 eV of the Fermi level it is lowest (0.20) at −0.20 eV.", "The remaining notes are on the crystal's structure and ground state.", "The crystal's relaxation moved far from the starting structure.", "Started from a learned potential's guess instead, DFT relaxes the crystal into another form, with space group Cmc2_1 and 16.18 Å³ per atom, which is 71 meV per atom lower, and which the energy above the hull doesn't count."]}, "run_times": {"this_property": ["Our DFT code, r²SCAN single point with density of states (12 atoms, 600 k-points, 3,971-point k-mesh for the density of states): 1.8 min on 16 vCPUs (AMD EPYC)."]}}